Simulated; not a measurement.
{"formula": "Cs2AgCmI6", "space_group": "Fm-3m", "property": "orbital make-up of the electronic states", "method": {"name": "r²SCAN+rVV10, with Löwdin's projections of the states", "program": "our DFT code", "known_error": "In our tests on 61 crystals, our DFT code and VASP agreed within 0.05 eV on a centre and 1 point on a share nine times in ten, but another choice of orbitals often changes a share by 10 to 60% of itself, and typically moves a centre by 0.1 eV, or by 0.3 for an early metal's d and 0.7 for a metal's p."}, "notes": ["Our DFT code projects the states on free atoms' orbitals, made orthogonal by Löwdin's method, and our own script averages over energy, so counts and shares are approximate.", "A shell's centre is the mean energy of the middle 80% of its filled states, over all its element's atoms, and its marks are the means around their 10% and 90% points. Its count includes its share of the bonds, so a formally empty shell has one too.", "Energies are from the valence-band top, and states are counted down to −12 eV, or −17 for Cs 5p, Cm 6d and I 5p. A shell may have gaps between its marks, so its centre is a mean and needn't be a level. Weight in a distant band can pull a mark far out, and the centre too.", "In reality the 5f states of Cm are much changed by spin–orbit coupling and by correlation, which are left out, so their figures are only a rough guide.", "The shares of the highest filled and the lowest empty state are means over any states that are degenerate with them. Those within 0.3 eV can differ, since a flatter band nearby can outweigh that state.", "The rest of the states lies in shells that aren't named, such as most elements' outer s, or in no orbital, as between the atoms. Most metals' empty p shells aren't projected on, so their neighbours' counts and shares take in part of that weight.", "The empty d shell of Cs isn't projected on, so the other atoms' shares take in part of that weight.", "The d shell of Cm is wide enough to take in part of the neighbours' states, so its weight in the filled states can be too high.", "These states are calculated without spin–orbit coupling, which would split Cs 5p and I 5p.", "The remaining notes are on the crystal's structure and ground state.", "Nearly all the compounds of Cm from which the hull is built are copies of like elements' compounds, so a missing competing phase is likelier than usual.", "The gap of a halide in r²SCAN+rVV10 is typically 25 to 35% too narrow, by our tests.", "With spin–orbit coupling a gap in r²SCAN+rVV10 is usually too narrow, so it needn't be nearer the real one than the gap without.", "r²SCAN+rVV10 can choose the wrong magnetic order, or give one to a crystal that really has none."], "caution": "The crystal's structure or ground state is in some doubt; see the notes after the results.", "values": {"filled_shells": {"Cs 5p": {"electrons_per_atom": 6.0, "centre_eV": -7.9, "lower_mark_eV": -7.9, "upper_mark_eV": -7.9}, "Ag 4d": {"electrons_per_atom": 9.9, "centre_eV": -2.82, "lower_mark_eV": -3.6, "upper_mark_eV": -1.0}, "Cm 6d": {"electrons_per_atom": 2.0, "centre_eV": null, "lower_mark_eV": null, "upper_mark_eV": -1.0}, "Cm 5f": {"electrons_per_atom": 7.2, "centre_eV": -2.82, "lower_mark_eV": -3.1, "upper_mark_eV": -2.2}, "I 5p": {"electrons_per_atom": 5.4, "centre_eV": -1.65, "lower_mark_eV": -3.3, "upper_mark_eV": -0.6}}, "shares_within_0.3_eV_of_the_valence_band_top_percent": {"I 5p": 73, "Ag 4d": 19, "Cm 5f": 4, "Cm 6d": 1, "the rest": 3}, "shares_within_0.3_eV_of_the_conduction_band_bottom_percent": {"Cm 5f": 95, "I 5p": 2, "the rest": 3}, "shares_of_the_highest_filled_state_percent": {"I 5p": 77, "Ag 4d": 18, "Cm 5f": 4, "the rest": 2}, "shares_of_the_lowest_empty_state_percent": {"Cm 5f": 98, "the rest": 2}}, "structure": {"cell": {"a": 12.055}, "sites": [["Cs", "8c", 0.25, 0.25, 0.25], ["Ag", "4a", 0, 0, 0], ["Cm", "4b", 0.5, 0.5, 0.5], ["I", "24e", 0.2473, 0, 0]], "relaxed_in": "r²SCAN+rVV10", "starting_structure": "a guess, made by putting other elements into another crystal's structure, with its cell estimated from like compounds, by learned potentials and a fit to DFT's volumes"}, "ground_state": {"method": "r²SCAN+rVV10", "program": "our DFT code", "energy_above_hull_meV_per_atom": 19, "magnetic_order": "antiferromagnetic"}, "notes_on_the_results": {"notes": ["Part of Cm 6d lies far down, among the s bands, which pull its lower mark down to −11.8 eV, and can pull its centre too, which comes out at −3.32 eV, so neither is given as a value.", "The highest energy at which Cs 5p holds most of the states is −7.87 eV, and the next band begins 3.50 eV above that.", "The remaining notes are on the crystal's structure and ground state.", "The spins lie 8.5 Å or more apart and hardly couple, so they would be paramagnetic at all but the lowest temperatures.", "The ground state's band edges weren't searched for again with spin–orbit coupling, so its gap with that may be too wide."]}, "run_times": {"this_property": ["Our DFT code, r²SCAN+rVV10 single point with density of states (20 atoms, 3×3×3 k-mesh, 245-point k-mesh for the density of states, spin-polarised): 92 s on 16 vCPUs (Intel Xeon)."]}}